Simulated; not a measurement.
{"material": "Fm-3m HfN(100) on Pm-3m CsCl(110)", "family": "metals on semiconductors and insulators", "design": {"substrate": "CsCl", "film": "HfN", "fit": 1}, "method": "One abrupt interface between two stoichiometric slabs in vacuum, at 0 K, with the film strained to the substrate. Indices are on the axes of each space group's standard setting. Each crystal was relaxed beforehand in r²SCAN+rVV10 in VASP. The learned potential PET-MAD ranked its faces and endings, and with D3 chose the arrangement, and but for magnetic metals and some other magnets set the film's thinning and inner displacements and each slab's far face, which DFT holds as they are. r²SCAN+rVV10 in our DFT code (PAW, 480 eV, dipole correction) relaxed up to 6 Å on each side of the interface, and the same atoms of each slab alone, for up to three pairs of endings. The values are those of the pair with the highest work of separation less the cost of its two cuts, which is the potential's less what the bare slabs gain in DFT. Band edges are those of the unstrained bulk crystals in HSE06, plus any spin–orbit shift from r²SCAN in VASP, lined up by the atoms' potentials in each slab's middle, and followed to the interface along any field there.", "check_against_measurements": {"summary": "The barriers were compared with published measurements on 249 pairs, whatever face was measured and with a pair's two barriers related by its measured gap, and were 0.45 eV off for electrons and 0.53 for holes (root mean square), with the largest misses on wide gaps. Their differences between two substrates under one metal beat predicting none, though for electrons only narrowly without the gaps of over 5 eV, but those between two metals on one substrate didn't: they were 0.44 eV off against 0.38, though 70% of those measured at 0.2 eV or more had the right sign. The works were compared with those of 62 pairs, mostly from liquid drops on ceramics or glass and then raised by 28% (the median by which the solid metals' calculated surface energies exceed their liquids' measured surface tensions), and were 0.76 J/m² too high on average, most of all on nitrides, SiC and diamond, and their differences were worse than predicting none (1.04 against 0.54 J/m²). The dipole is unchecked. Where two metals' barriers were calculated to differ by 0.65 eV or more, the measured difference was typically a third of that, so a ranking of metals is the calculation's, and may not hold in real contacts. The 25 electron barriers that were calculated at 0.6 eV or less, with 1.5 eV or more for holes, were 0.5 eV too low on average. About a fifth of the library was added after this comparison: most of its magnets, ordered alloys and semimetals, every crystal of over 24 atoms, and those with Pr, Nd or a noble gas. Eleven electron barriers with those metals, seven of them Cr's, were then 0.77 eV off, or 0.43 without Cr on BN, which was 2.2 eV too low. Three more were stopped unfinished.", "properties": {"electron barrier": {"bar": "missed, with an error in a change of substrate of 0.63 eV, against a bar of 0.40 and 1.31 for predicting no change", "least_change_taken_as_resolved": "0.65 eV"}, "hole barrier": {"bar": "missed, with an error in a change of substrate of 0.80 eV, against a bar of 0.40 and 1.71 for predicting no change", "least_change_taken_as_resolved": "0.8 eV"}}, "failed": {"a barrier's change between two metals on one substrate": "an error of 0.44 eV, against a bar of 0.40 and 0.38 for predicting no change", "work of separation": "an error in a change of 1.04 J/m², against a bar of 0.45 and 0.54 for predicting no change"}}, "known_limit": "Against measurements of liquid metals on crystals with a gap, this method's works of separation did worse than predicting no change. They are those of ideal, clean faces, and can be many times the measured ones, above all on diamond, SiC and nitrides.", "warnings": ["Nothing tests how far the two crystals would react in time, or whether this interface could be grown. Other faces, endings or oxygen contents can give very different values."], "substrate": {"formula": "CsCl", "space_group": "Pm-3m", "lattice_lengths_A": [4.092, 4.092, 4.092], "face": "(110)", "cells_in_the_ending": 1, "outer_planes_before_relaxing": "CsCl, CsCl at 2.9 Å", "on_the_relaxed_bare_face": "each element's outermost atom lies at a depth of 0.0 Å for Cs and 0.0 Å for Cl", "hse06_gap_eV": 6.59, "r2scan_rvv10_gap_without_spin_orbit_coupling_eV": 5.82, "spin_orbit_coupling_included": true, "bare_ionisation_energy_eV": 6.48, "bare_electron_affinity_eV": -0.1}, "film": {"formula": "HfN", "space_group": "Fm-3m", "lattice_lengths_A": [4.514, 4.514, 4.514], "face": "(100)", "cells_in_the_ending": 1, "outer_planes_before_relaxing": "HfN, HfN at 2.3 Å", "on_the_relaxed_bare_face": "each element's outermost atom lies at a depth of 0.0 Å for N and 0.2 Å for Hf", "note": "The lattice lengths are the unstrained crystal's, and the bare levels the strained film's.", "bare_work_function_eV": 2.23}, "fit": "9 cells of HfN(100) on 4 of CsCl(110), with [01-2] along [1-12], in 94.7 Å² and 164 atoms; the film is strained by +4.7% and −1.3% in the plane and −0.4% along its normal", "values": {"electron_barrier_eV": 0.88, "hole_barrier_eV": 5.71, "work_of_separation_J_per_m2": 0.46, "shortest_distance_across_A": 2.89, "interface_dipole_eV": 1.45}, "standard_errors": {}, "definitions": {"electron_barrier_eV": "The substrate's conduction edge less the Fermi level.", "hole_barrier_eV": "The Fermi level less the substrate's valence edge.", "work_of_separation_J_per_m2": "The energy to part the interface into two relaxed slabs, with the film still strained.", "shortest_distance_across_A": "The shortest distance between an atom of the substrate and one of the film.", "interface_dipole_eV": "How far joining raises the film's levels against the substrate's, from where a common vacuum level puts them."}, "search": ["the learned potential PET-MAD, with D3's dispersion, relaxed 32 placings, and has a work of separation of 0.54 J/m² for this one", "CsCl ends, before relaxing and in one cell of its face, in CsCl, CsCl at 2.9 Å", "HfN ends, before relaxing and in one cell of its face, in HfN, HfN at 2.3 Å"], "other_endings": [], "bonding": "shortest distance across 2.89 Å (Hf–Cl, the film's atom first); contacts within 1.17 times their covalent radii and 0.7 Å of both atoms' shortest: Hf–Cl 2.1 per nm² at 2.89–2.90 Å, Hf–Cs 6.3 per nm² at 3.33–4.02 Å, N–Cs 6.3 per nm² at 3.47–3.62 Å", "structure": {"cell_A": [[8.185, 5.788, 0.0], [-8.185, 5.788, 0.0], [0.0, 0.0, 44.8]], "symbols": "Cs Cl Cs Cl Cs Cl Cs Cl Cs Cl Cs Cl Cs Cl Cs Cl Cs Cl Cs Cl Cs Cl Cs Cl Cs Cl Cs Cl Cs Cl Cs Cl Cs Cl Cs Cl Cs Cl Cs Cl Cs Cl Cs Cl Cs Cl Cs Cl Cs Cl Cs Cl Cs Cl Cs Cl Hf N Hf N Hf N Hf N Hf N Hf N Hf N Hf N Hf N Hf N Hf N Hf N Hf N Hf N Hf N Hf N Hf N Hf N Hf N Hf N Hf N Hf N Hf N Hf N Hf N Hf N Hf N Hf N Hf N Hf N Hf N Hf N Hf N Hf N Hf N Hf N Hf N Hf N Hf N Hf N Hf N Hf N Hf N Hf N Hf N Hf N Hf N Hf N Hf N Hf N Hf N Hf N Hf N Hf N", "substrate_atoms": 56, "positions_from_the_learned_potential_A": [[4.1, 5.79, 6.54], [-2.05, 8.68, 6.56], [4.1, 2.9, 9.42], [6.14, 5.79, 9.4], [-4.09, 5.79, 12.34], [-2.05, 8.68, 12.34], [-4.09, 8.68, 15.23], [-2.05, 5.79, 15.23], [-4.09, 5.79, 18.12], [-2.05, 8.68, 18.12], [4.08, 2.9, 21.02], [-2.07, 5.76, 21.05], [-4.14, 5.67, 23.78], [-2.28, 8.39, 24.19], [0.0, 5.79, 6.54], [2.05, 2.89, 6.56], [0.01, 2.9, 9.42], [2.04, 5.79, 9.4], [0.0, 0.0, 12.34], [2.05, 2.89, 12.34], [-0.0, 2.89, 15.23], [-6.14, 5.79, 15.23], [0.0, 0.0, 18.12], [2.05, 2.89, 18.12], [0.02, 2.93, 20.97], [-6.17, 5.78, 21.08], [-0.01, 0.03, 23.81], [2.19, 3.2, 24.19], [-8.18, 5.79, 6.54], [2.05, 8.68, 6.56], [0.01, 8.69, 9.42], [-6.14, 5.79, 9.4], [0.0, 5.79, 12.34], [2.05, 8.68, 12.34], [-0.0, 8.68, 15.23], [2.05, 5.79, 15.23], [0.0, 5.79, 18.12], [2.05, 8.68, 18.12], [-0.03, 8.67, 20.97], [2.05, 5.81, 21.06], [-0.02, 5.79, 23.78], [1.89, 8.57, 24.17], [-4.09, 5.79, 6.54], [-2.05, 2.89, 6.56], [-4.08, 2.9, 9.42], [-2.05, 5.79, 9.4], [4.09, 5.79, 12.34], [-2.05, 2.89, 12.34], [4.09, 8.68, 15.23], [6.14, 5.79, 15.23], [4.09, 5.79, 18.12], [-2.05, 2.89, 18.12], [4.09, 8.68, 20.92], [6.15, 5.8, 21.08], [4.12, 5.89, 23.78], [-1.98, 3.0, 24.17], [6.75, 6.76, 38.09], [0.84, 1.29, 38.26], [0.84, 1.29, 35.94], [6.75, 6.76, 35.97], [6.75, 6.76, 33.7], [0.84, 1.29, 33.7], [0.84, 1.29, 31.45], [6.75, 6.76, 31.48], [6.74, 6.77, 29.23], [0.84, 1.28, 29.21], [0.84, 1.3, 27.13], [6.76, 6.73, 26.91], [4.93, 4.19, 38.09], [-0.98, 10.29, 38.26], [-0.98, 10.3, 35.94], [4.93, 4.18, 35.97], [4.93, 4.19, 33.7], [-0.98, 10.29, 33.7], [-0.98, 10.29, 31.45], [4.93, 4.18, 31.48], [4.91, 4.17, 29.23], [-0.98, 10.3, 29.21], [-0.98, 10.28, 27.12], [4.92, 4.2, 26.94], [-5.07, 7.4, 38.09], [-2.79, 7.72, 38.26], [-2.8, 7.72, 35.94], [-5.07, 7.4, 35.97], [-5.07, 7.4, 33.7], [-2.8, 7.72, 33.7], [-2.8, 7.72, 31.44], [-5.07, 7.4, 31.48], [-5.06, 7.41, 29.23], [-2.79, 7.72, 29.16], [-2.77, 7.76, 26.99], [-5.06, 7.38, 26.94], [4.03, 8.69, 38.09], [-1.88, 3.22, 38.26], [-1.89, 3.22, 35.94], [4.02, 8.69, 35.97], [4.02, 8.69, 33.7], [-1.89, 3.22, 33.7], [-1.89, 3.22, 31.44], [4.02, 8.69, 31.48], [4.02, 8.68, 29.22], [-1.89, 3.22, 29.16], [-1.89, 3.2, 26.96], [4.03, 8.68, 26.94], [2.21, 6.12, 38.09], [4.48, 6.44, 38.26], [4.48, 6.44, 35.94], [2.21, 6.11, 35.97], [2.2, 6.11, 33.7], [4.48, 6.44, 33.7], [4.47, 6.44, 31.45], [2.2, 6.11, 31.47], [2.2, 6.11, 29.21], [4.47, 6.43, 29.21], [4.47, 6.43, 27.13], [2.2, 6.1, 26.88], [0.39, 3.54, 38.09], [2.66, 3.86, 38.26], [2.66, 3.86, 35.94], [0.39, 3.54, 35.97], [0.39, 3.54, 33.7], [2.66, 3.86, 33.7], [2.66, 3.86, 31.44], [0.39, 3.54, 31.48], [0.38, 3.54, 29.23], [2.65, 3.86, 29.16], [2.63, 3.82, 26.98], [0.37, 3.54, 26.96], [1.3, 10.62, 38.09], [-4.61, 5.15, 38.26], [-4.62, 5.15, 35.94], [1.3, 10.62, 35.97], [1.29, 10.62, 33.7], [-4.62, 5.15, 33.7], [-4.61, 5.15, 31.45], [1.3, 10.61, 31.48], [1.3, 10.59, 29.23], [-4.61, 5.15, 29.21], [-4.61, 5.15, 27.13], [1.29, 10.63, 26.91], [-0.52, 8.04, 38.09], [1.75, 8.36, 38.26], [1.75, 8.37, 35.94], [-0.52, 8.04, 35.97], [-0.52, 8.04, 33.7], [1.75, 8.37, 33.7], [1.75, 8.36, 31.45], [-0.52, 8.04, 31.48], [-0.51, 8.04, 29.23], [1.75, 8.36, 29.16], [1.76, 8.38, 26.96], [-0.5, 8.04, 26.96], [-2.34, 5.47, 38.09], [-0.07, 5.79, 38.26], [-0.07, 5.79, 35.94], [-2.34, 5.47, 35.97], [-2.34, 5.47, 33.7], [-0.07, 5.79, 33.7], [-0.07, 5.79, 31.45], [-2.34, 5.47, 31.47], [-2.34, 5.47, 29.21], [-0.07, 5.79, 29.21], [-0.07, 5.79, 27.13], [-2.34, 5.48, 26.88]], "relaxed_positions_A": [[4.1, 5.79, 6.54], [-2.05, 8.68, 6.56], [4.1, 2.9, 9.42], [6.14, 5.79, 9.4], [-4.09, 5.79, 12.34], [-2.05, 8.68, 12.34], [-4.09, 8.68, 15.23], [-2.05, 5.79, 15.23], [-4.09, 5.79, 18.12], [-2.05, 8.68, 18.12], [4.08, 2.9, 21.02], [-2.06, 5.76, 20.98], [-4.12, 5.81, 23.81], [-2.14, 8.59, 23.9], [0.0, 5.79, 6.54], [2.05, 2.89, 6.56], [0.01, 2.9, 9.42], [2.04, 5.79, 9.4], [0.0, 0.0, 12.34], [2.05, 2.89, 12.34], [0.0, 2.89, 15.23], [-6.14, 5.79, 15.23], [0.0, 0.0, 18.12], [2.05, 2.89, 18.12], [0.01, 2.91, 21.05], [-6.16, 5.77, 21.0], [-0.02, 0.0, 23.83], [2.1, 3.02, 23.93], [-8.18, 5.79, 6.54], [2.05, 8.68, 6.56], [0.01, 8.69, 9.42], [-6.14, 5.79, 9.4], [0.0, 5.79, 12.34], [2.05, 8.68, 12.34], [0.0, 8.68, 15.23], [2.05, 5.79, 15.23], [0.0, 5.79, 18.12], [2.05, 8.68, 18.12], [-0.03, 8.67, 21.05], [2.04, 5.82, 20.98], [-0.02, 5.79, 23.8], [1.95, 8.6, 24.1], [-4.09, 5.79, 6.54], [-2.05, 2.89, 6.56], [-4.08, 2.9, 9.42], [-2.05, 5.79, 9.4], [4.09, 5.79, 12.34], [-2.05, 2.89, 12.34], [4.09, 8.68, 15.23], [6.14, 5.79, 15.23], [4.09, 5.79, 18.12], [-2.05, 2.89, 18.12], [4.08, 8.68, 21.06], [6.14, 5.82, 21.0], [4.09, 5.78, 23.8], [-2.01, 2.99, 24.1], [6.76, 6.75, 38.06], [0.85, 1.29, 38.24], [0.84, 1.29, 35.91], [6.76, 6.75, 35.94], [6.76, 6.75, 33.67], [0.84, 1.29, 33.67], [0.84, 1.34, 31.41], [6.77, 6.71, 31.49], [6.75, 6.83, 29.24], [0.87, 1.22, 29.2], [0.85, 1.31, 27.12], [6.77, 6.72, 26.91], [4.94, 4.18, 38.06], [-0.97, 10.29, 38.24], [-0.97, 10.29, 35.91], [4.94, 4.18, 35.94], [4.94, 4.18, 33.67], [-0.98, 10.29, 33.67], [-0.97, 10.24, 31.41], [4.93, 4.24, 31.49], [4.93, 4.11, 29.24], [-1.0, 10.35, 29.19], [-0.98, 10.27, 27.12], [4.92, 4.21, 26.92], [-5.07, 7.4, 38.06], [-2.79, 7.72, 38.24], [-2.79, 7.72, 35.91], [-5.07, 7.4, 35.94], [-5.07, 7.4, 33.67], [-2.79, 7.72, 33.67], [-2.81, 7.76, 31.41], [-5.06, 7.34, 31.49], [-5.06, 7.46, 29.24], [-2.77, 7.65, 29.17], [-2.78, 7.76, 27.05], [-5.05, 7.36, 26.93], [4.03, 8.68, 38.06], [-1.88, 3.22, 38.24], [-1.88, 3.22, 35.91], [4.03, 8.68, 35.94], [4.03, 8.68, 33.67], [-1.88, 3.22, 33.67], [-1.88, 3.2, 31.41], [4.03, 8.68, 31.49], [4.03, 8.68, 29.24], [-1.89, 3.24, 29.14], [-1.88, 3.2, 26.98], [4.03, 8.68, 26.95], [2.21, 6.11, 38.06], [4.48, 6.43, 38.24], [4.48, 6.43, 35.91], [2.21, 6.11, 35.94], [2.21, 6.11, 33.67], [4.48, 6.43, 33.67], [4.48, 6.47, 31.41], [2.22, 6.09, 31.48], [2.2, 6.14, 29.22], [4.5, 6.39, 29.2], [4.48, 6.44, 27.13], [2.21, 6.1, 26.89], [0.39, 3.54, 38.06], [2.67, 3.86, 38.24], [2.66, 3.86, 35.91], [0.39, 3.54, 35.94], [0.39, 3.54, 33.67], [2.66, 3.86, 33.67], [2.68, 3.81, 31.41], [0.39, 3.58, 31.49], [0.38, 3.5, 29.24], [2.64, 3.92, 29.16], [2.65, 3.82, 27.05], [0.38, 3.56, 26.94], [1.3, 10.61, 38.06], [-4.61, 5.14, 38.24], [-4.61, 5.15, 35.91], [1.3, 10.61, 35.94], [1.3, 10.61, 33.67], [-4.61, 5.15, 33.67], [-4.61, 5.11, 31.42], [1.28, 10.66, 31.49], [1.31, 10.54, 29.24], [-4.63, 5.18, 29.2], [-4.62, 5.14, 27.13], [1.29, 10.64, 26.91], [-0.52, 8.04, 38.06], [1.76, 8.36, 38.24], [1.75, 8.36, 35.91], [-0.52, 8.04, 35.94], [-0.52, 8.04, 33.67], [1.75, 8.36, 33.67], [1.74, 8.38, 31.41], [-0.52, 8.0, 31.49], [-0.51, 8.07, 29.24], [1.76, 8.33, 29.14], [1.75, 8.38, 26.98], [-0.51, 8.02, 26.94], [-2.34, 5.47, 38.06], [-0.06, 5.79, 38.24], [-0.06, 5.79, 35.91], [-2.34, 5.47, 35.94], [-2.34, 5.47, 33.67], [-0.07, 5.79, 33.67], [-0.07, 5.79, 31.41], [-2.35, 5.48, 31.48], [-2.34, 5.43, 29.23], [-0.07, 5.79, 29.2], [-0.07, 5.79, 27.13], [-2.35, 5.48, 26.89]], "largest_force_eV_per_A": 0.068}, "run_times": ["structure search with the learned potential PET-MAD and D3 (164 atoms): 191 s on 16 vCPUs (AMD EPYC).", "r²SCAN+rVV10 potentials and edges of a bulk crystal in our DFT code (2 atoms): 5 s on 16 vCPUs (AMD EPYC).", "HSE06 band edges of a bulk crystal in our DFT code (2 atoms): 5 s on 16 vCPUs (AMD EPYC).", "r²SCAN+rVV10 relaxation of a slab in our DFT code (164 atoms): 6,417 s on 16 vCPUs (AMD EPYC).", "r²SCAN+rVV10 relaxation of a slab in our DFT code, 3 runs (56 to 164 atoms): 22 to 327 s each on 16 vCPUs (AMD EPYC).", "r²SCAN+rVV10 single point of a slab in our DFT code (164 atoms): 257 s on 60 vCPUs (Intel Xeon).", "r²SCAN+rVV10 single point of a slab in our DFT code, 2 runs (56 to 108 atoms): 107 to 202 s each on 16 vCPUs (AMD EPYC, Intel Xeon)."]}